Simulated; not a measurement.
{"material": "Pm-3m HoHg(110) on Fm-3m PbS(110)", "family": "metals on semiconductors and insulators", "design": {"substrate": "PbS", "film": "HoHg", "fit": 1}, "method": "One abrupt interface between two stoichiometric slabs in vacuum, at 0 K, with the film strained to the substrate. Indices are on the axes of each space group's standard setting. Each crystal was relaxed beforehand in r²SCAN+rVV10 in VASP. The learned potential PET-MAD ranked its faces and endings, and with D3 chose the arrangement, and but for magnetic metals and some other magnets set the film's thinning and inner displacements and each slab's far face, which DFT holds as they are. r²SCAN+rVV10 in our DFT code (PAW, 480 eV, dipole correction) relaxed up to 6 Å on each side of the interface, and the same atoms of each slab alone, for up to three pairs of endings. The values are those of the pair with the highest work of separation less the cost of its two cuts, which is the potential's less what the bare slabs gain in DFT. Band edges are those of the unstrained bulk crystals in HSE06, plus any spin–orbit shift, lined up by the atoms' potentials in each slab's middle, and followed to the interface along any field there. The spin–orbit shifts of PbS are HSE06's own, on that build. They're how far the whole zone's edges move, against the mean potential, when the coupling is turned on.", "check_against_measurements": {"summary": "The barriers were compared with published measurements on 249 pairs, whatever face was measured and with a pair's two barriers related by its measured gap, and were 0.45 eV off for electrons and 0.53 for holes (root mean square), with the largest misses on wide gaps. Their differences between two substrates under one metal beat predicting none, though for electrons only narrowly without the gaps of over 5 eV, but those between two metals on one substrate didn't: they were 0.44 eV off against 0.38, though 70% of those measured at 0.2 eV or more had the right sign. The works were compared with those of 62 pairs, mostly from liquid drops on ceramics or glass and then raised by 28% (the median by which the solid metals' calculated surface energies exceed their liquids' measured surface tensions), and were 0.76 J/m² too high on average, most of all on nitrides, SiC and diamond, and their differences were worse than predicting none (1.04 against 0.54 J/m²). The dipole is unchecked. Where two metals' barriers were calculated to differ by 0.65 eV or more, the measured difference was typically a third of that, so a ranking of metals is the calculation's, and may not hold in real contacts. The 25 electron barriers that were calculated at 0.6 eV or less, with 1.5 eV or more for holes, were 0.5 eV too low on average. About a fifth of the library was added after this comparison: most of its magnets, ordered alloys and semimetals, every crystal of over 24 atoms, and those with Pr, Nd or a noble gas. Eleven electron barriers with those metals, seven of them Cr's, were then 0.77 eV off, or 0.43 without Cr on BN, which was 2.2 eV too low. Three more were stopped unfinished.", "properties": {"electron barrier": {"bar": "missed, with an error in a change of substrate of 0.63 eV, against a bar of 0.40 and 1.31 for predicting no change", "least_change_taken_as_resolved": "0.65 eV"}, "hole barrier": {"bar": "missed, with an error in a change of substrate of 0.80 eV, against a bar of 0.40 and 1.71 for predicting no change", "least_change_taken_as_resolved": "0.8 eV"}}, "failed": {"a barrier's change between two metals on one substrate": "an error of 0.44 eV, against a bar of 0.40 and 0.38 for predicting no change", "work of separation": "an error in a change of 1.04 J/m², against a bar of 0.45 and 0.54 for predicting no change"}}, "known_limit": "Against measurements of liquid metals on crystals with a gap, this method's works of separation did worse than predicting no change. They are those of ideal, clean faces, and can be many times the measured ones, above all on diamond, SiC and nitrides. Where our DFT code holds a lanthanide's 4f shell in the core, it uses pslibrary's PAW files with an added f projector. That projector was set by agreement with VASP, so a repeat in VASP isn't wholly independent. Our DFT code often warns that a k-mesh, which is shifted off Γ, lacks the crystal's symmetry. For 107 bulk crystals with that warning, the HSE06 gaps were within 0.1 eV of VASP's. Its effect on the slabs is untested.", "warnings": ["The 4f electrons of Ho are held in the core, as for a trivalent atom, by pslibrary's PAW files with an added f projector that was set by agreement with VASP.", "Nothing tests how far the two crystals would react in time, or whether this interface could be grown. Other faces, endings or oxygen contents can give very different values."], "caution": "Some of these results are doubtful; see the notes after them.", "substrate": {"formula": "PbS", "space_group": "Fm-3m", "lattice_lengths_A": [5.944, 5.944, 5.944], "face": "(110)", "cells_in_the_ending": 1, "outer_planes_before_relaxing": "PbS, PbS at 2.1 Å", "on_the_relaxed_bare_face": "each element's outermost atom lies at a depth of 0.0 Å for Pb and 0.1 Å for S", "hse06_gap_eV": 0.3, "r2scan_rvv10_gap_without_spin_orbit_coupling_eV": 0.59, "spin_orbit_coupling_included": true, "bare_ionisation_energy_eV": 4.57, "bare_electron_affinity_eV": 4.26}, "film": {"formula": "HoHg", "space_group": "Pm-3m", "lattice_lengths_A": [3.66, 3.66, 3.66], "face": "(110)", "cells_in_the_ending": 1, "outer_planes_before_relaxing": "HoHg, HoHg at 2.6 Å", "on_the_relaxed_bare_face": "each element's outermost atom lies at a depth of 0.0 Å for Ho and 0.1 Å for Hg", "note": "The lattice lengths are the unstrained crystal's, and the bare levels the strained film's.", "bare_work_function_eV": 3.78}, "fit": "4 cells of HoHg(110) on 3 of PbS(110), with [001] along [1-1-2], in 75.0 Å² and 106 atoms; the film is strained by −0.5% and −0.5% in the plane and +0.6% along its normal", "values": {"electron_barrier_eV": null, "hole_barrier_eV": null, "work_of_separation_J_per_m2": 1.54, "shortest_distance_across_A": 2.62, "interface_dipole_eV": null}, "standard_errors": {"electron_barrier_eV": null, "hole_barrier_eV": null, "interface_dipole_eV": null}, "definitions": {"electron_barrier_eV": "The substrate's conduction edge less the Fermi level.", "hole_barrier_eV": "The Fermi level less the substrate's valence edge.", "work_of_separation_J_per_m2": "The energy to part the interface into two relaxed slabs, with the film still strained.", "shortest_distance_across_A": "The shortest distance between an atom of the substrate and one of the film.", "interface_dipole_eV": "How far joining raises the film's levels against the substrate's, from where a common vacuum level puts them.", "standard_errors": "Rough allowances for tied endings, a field in a slab, charge in r²SCAN's bands or a semimetal's gap on the k-mesh. They aren't statistical, and leave out the method's own error."}, "search": ["the learned potential PET-MAD, with D3's dispersion, relaxed 32 placings, and has a work of separation of 1.48 J/m² for this one", "PbS ends, before relaxing and in one cell of its face, in PbS, PbS at 2.1 Å", "HoHg ends, before relaxing and in one cell of its face, in HoHg, HoHg at 2.6 Å", "the potential has no spin, and was given Y in place of Ho"], "other_endings": [], "bonding": "shortest distance across 2.62 Å (Ho–S, the film's atom first); contacts within 1.17 times their covalent radii and 0.7 Å of both atoms' shortest: Ho–S 8.0 per nm² at 2.62–2.79 Å, Hg–Pb 4.0 per nm² at 3.13–3.17 Å, Ho–Pb 4.0 per nm² at 3.24–3.33 Å", "structure": {"cell_A": [[4.203, 5.944, 0.0], [-8.407, 5.944, 0.0], [0.0, 0.0, 48.0]], "symbols": "Pb S Pb S Pb S Pb S Pb S Pb S Pb S Pb S Pb S Pb S Pb S Pb S Pb S Pb S Pb S Pb S Pb S Pb S Pb S Pb S Pb S Pb S Pb S Pb S Pb S Pb S Pb S Pb S Pb S Pb S Pb S Pb S Pb S Ho Hg Ho Hg Ho Hg Ho Hg Ho Hg Ho Hg Ho Hg Ho Hg Ho Hg Ho Hg Ho Hg Ho Hg Ho Hg Ho Hg Ho Hg Ho Hg Ho Hg Ho Hg Ho Hg Ho Hg", "substrate_atoms": 66, "positions_from_the_learned_potential_A": [[-4.2, 6.17, 6.85], [-4.21, 8.83, 6.93], [-2.1, 8.96, 8.77], [-2.1, 5.98, 8.7], [-4.2, 6.03, 11.07], [-4.2, 8.81, 11.1], [-2.1, 8.92, 13.09], [-2.1, 5.94, 13.09], [-4.2, 5.94, 15.19], [-4.2, 8.92, 15.19], [-2.1, 8.92, 17.3], [-2.1, 5.94, 17.3], [-4.2, 5.94, 19.4], [-4.2, 8.92, 19.4], [-2.1, 8.92, 21.5], [-2.1, 5.94, 21.5], [-4.2, 5.96, 23.61], [-4.21, 8.92, 23.68], [-2.17, 9.01, 25.74], [-2.21, 5.86, 25.7], [-4.22, 6.11, 27.63], [-4.34, 9.23, 27.97], [0.0, 0.22, 6.85], [-0.0, 2.88, 6.93], [2.1, 3.02, 8.77], [-6.3, 5.98, 8.7], [-0.0, 0.08, 11.07], [0.0, 2.87, 11.1], [2.1, 2.97, 13.09], [-6.3, 5.94, 13.09], [0.0, 0.0, 15.19], [-0.0, 2.97, 15.19], [-6.3, 8.92, 17.3], [-6.3, 5.94, 17.3], [0.0, 0.0, 19.4], [-0.0, 2.97, 19.4], [2.1, 2.97, 21.5], [-6.3, 5.94, 21.5], [4.19, 5.93, 23.58], [-0.13, 2.97, 23.77], [2.05, 3.06, 25.83], [-6.22, 5.9, 25.69], [-0.17, 0.13, 27.7], [0.37, 3.47, 28.31], [0.0, 6.17, 6.85], [-0.0, 8.83, 6.93], [-2.1, 3.02, 8.77], [2.1, 5.98, 8.7], [-0.0, 6.03, 11.07], [0.0, 8.81, 11.1], [-2.1, 2.97, 13.09], [2.1, 5.94, 13.09], [-0.0, 5.94, 15.19], [-4.2, 2.97, 15.19], [-2.1, 2.97, 17.3], [2.1, 5.94, 17.3], [-0.0, 5.94, 19.4], [-4.2, 2.97, 19.4], [-2.1, 2.97, 21.5], [2.1, 5.94, 21.5], [-0.02, 5.94, 23.64], [-4.15, 2.95, 23.8], [-2.11, 3.06, 25.73], [2.14, 5.84, 25.54], [0.3, 6.43, 28.06], [-0.63, 9.28, 28.38], [1.99, 4.68, 41.14], [-3.26, 10.63, 41.15], [-4.31, 9.14, 38.48], [3.05, 6.17, 38.51], [1.99, 4.68, 35.84], [-3.26, 10.63, 35.84], [-4.34, 9.18, 33.12], [3.05, 6.18, 33.1], [2.29, 4.39, 30.03], [-3.24, 11.07, 30.79], [-2.21, 7.66, 41.14], [0.94, 7.66, 41.15], [-0.1, 6.17, 38.48], [-1.15, 9.14, 38.51], [-2.21, 7.66, 35.84], [0.94, 7.66, 35.84], [-0.1, 6.08, 33.25], [-1.26, 8.96, 32.99], [-2.66, 8.15, 29.91], [0.92, 7.48, 30.86], [-0.11, 1.71, 41.14], [-5.36, 7.66, 41.15], [-6.41, 6.17, 38.48], [0.95, 3.2, 38.51], [-0.11, 1.71, 35.84], [-5.36, 7.66, 35.84], [-6.4, 6.14, 33.38], [0.95, 3.21, 32.94], [-0.37, 1.98, 30.39], [-5.52, 7.42, 30.82], [-4.31, 4.68, 41.14], [-1.16, 4.68, 41.15], [-2.21, 3.2, 38.48], [-3.26, 6.17, 38.51], [-4.31, 4.68, 35.84], [-1.16, 4.68, 35.84], [-2.23, 3.22, 33.23], [-3.25, 6.26, 33.18], [-4.21, 4.62, 30.64], [-1.31, 5.29, 30.54]], "relaxed_positions_A": [[-4.2, 6.17, 6.85], [-4.21, 8.83, 6.93], [-2.1, 8.96, 8.77], [-2.1, 5.98, 8.7], [-4.2, 6.03, 11.07], [-4.2, 8.81, 11.1], [-2.1, 8.92, 13.09], [-2.1, 5.94, 13.09], [-4.2, 5.94, 15.19], [-4.2, 8.92, 15.19], [-2.1, 8.92, 17.3], [-2.1, 5.94, 17.3], [-4.2, 5.94, 19.4], [-4.2, 8.92, 19.4], [-2.1, 8.92, 21.5], [-2.1, 5.94, 21.5], [-4.15, 5.92, 23.61], [-4.23, 8.86, 23.68], [-2.13, 8.99, 25.66], [-2.11, 5.84, 25.74], [-4.56, 6.53, 27.9], [-4.14, 9.29, 27.92], [0.0, 0.22, 6.85], [-0.0, 2.88, 6.93], [2.1, 3.02, 8.77], [-6.3, 5.98, 8.7], [-0.0, 0.08, 11.07], [0.0, 2.87, 11.1], [2.1, 2.97, 13.09], [-6.3, 5.94, 13.09], [0.0, 0.0, 15.19], [0.0, 2.97, 15.19], [-6.3, 8.92, 17.3], [-6.3, 5.94, 17.3], [0.0, 0.0, 19.4], [0.0, 2.97, 19.4], [2.1, 2.97, 21.5], [-6.3, 5.94, 21.5], [4.13, 5.94, 23.65], [-0.09, 2.94, 23.79], [2.13, 3.08, 25.72], [-6.31, 5.75, 25.35], [0.69, 0.27, 28.0], [0.48, 3.34, 28.42], [0.0, 6.17, 6.85], [-0.0, 8.83, 6.93], [-2.1, 3.02, 8.77], [2.1, 5.98, 8.7], [-0.0, 6.03, 11.07], [0.0, 8.81, 11.1], [-2.1, 2.97, 13.09], [2.1, 5.94, 13.09], [0.0, 5.94, 15.19], [-4.2, 2.97, 15.19], [-2.1, 2.97, 17.3], [2.1, 5.94, 17.3], [0.0, 5.94, 19.4], [-4.2, 2.97, 19.4], [-2.1, 2.97, 21.5], [2.1, 5.94, 21.5], [0.02, 5.93, 23.75], [-4.09, 2.92, 23.77], [-2.1, 3.04, 25.75], [2.11, 5.84, 25.76], [-0.15, 6.23, 28.03], [-0.6, 9.18, 28.46], [2.0, 4.84, 41.13], [-3.25, 10.79, 41.14], [-4.3, 9.3, 38.47], [3.06, 6.33, 38.5], [2.0, 4.85, 35.83], [-3.25, 10.79, 35.83], [-4.34, 9.3, 33.12], [3.09, 6.27, 33.14], [2.57, 4.39, 29.72], [-3.16, 11.07, 30.94], [-2.2, 7.82, 41.13], [0.95, 7.82, 41.14], [-0.1, 6.33, 38.47], [-1.14, 9.3, 38.5], [-2.2, 7.82, 35.83], [0.95, 7.82, 35.83], [-0.09, 6.33, 33.24], [-1.22, 9.16, 32.96], [-2.59, 8.23, 29.98], [1.11, 7.35, 30.72], [-0.1, 1.87, 41.13], [-5.35, 7.82, 41.14], [-6.4, 6.33, 38.47], [0.96, 3.36, 38.5], [-0.1, 1.87, 35.83], [-5.35, 7.82, 35.83], [-6.38, 6.31, 33.43], [0.98, 3.47, 33.06], [-0.19, 2.07, 30.63], [-5.44, 7.54, 30.91], [-4.3, 4.84, 41.13], [-1.15, 4.84, 41.14], [-2.2, 3.36, 38.47], [-3.25, 6.33, 38.5], [-4.3, 4.85, 35.83], [-1.15, 4.85, 35.83], [-2.23, 3.36, 33.19], [-3.26, 6.41, 33.09], [-4.2, 4.7, 30.55], [-1.27, 5.21, 30.76]], "largest_force_eV_per_A": 0.059}, "notes_on_the_results": {"warnings": ["Spin–orbit coupling may close or invert PbS's gap, so its edges may be out by a few tenths of an eV.", "The comparison with measurements had no search of the whole zone, and took every spin–orbit shift from r²SCAN, so it doesn't test how the edges of PbS are found here."], "why_null": "Values of electron_barrier_eV, hole_barrier_eV and interface_dipole_eV that aren't known to be sound are left out."}, "run_times": ["structure search with the learned potential PET-MAD and D3 (106 atoms): 186 s on 16 vCPUs (AMD EPYC).", "r²SCAN+rVV10 potentials and edges of a bulk crystal in our DFT code (2 atoms): 5 s on 16 vCPUs (AMD EPYC).", "HSE06 band edges of a bulk crystal in our DFT code (2 atoms): 8 s on 16 vCPUs (AMD EPYC).", "r²SCAN+rVV10 relaxation of a slab in our DFT code, 3 runs (40 to 106 atoms): 98 to 396 s each on 16 vCPUs (Intel Xeon).", "r²SCAN+rVV10 single point of a slab in our DFT code (106 atoms): 295 s on 60 vCPUs (AMD EPYC).", "r²SCAN+rVV10 single point of a slab in our DFT code, 2 runs (40 to 66 atoms): 106 to 136 s each on 16 vCPUs (Intel Xeon).", "HSE06 band edges of PbS, at listed points and over the zone, in our DFT code (2 atoms): 9 s on 16 vCPUs (AMD EPYC).", "HSE06 band edges of PbS over the zone, without and with spin–orbit coupling, each started from r²SCAN, in our DFT code (2 atoms): 54 s on 16 vCPUs (Intel Xeon)."]}